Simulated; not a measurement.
{"material": "I4/mcm Nb₅Ge₃(110) on F-43m ZnTe(110)", "family": "metals on semiconductors and insulators", "design": {"substrate": "ZnTe", "film": "Nb5Ge3", "fit": 1}, "method": "One abrupt interface between two stoichiometric slabs in vacuum, at 0 K, with the film strained to the substrate. Indices are on the axes of each space group's standard setting. Each crystal was relaxed beforehand in r²SCAN+rVV10 in VASP. The learned potential PET-MAD ranked its faces and endings, and with D3 chose the arrangement, and but for magnetic metals and some other magnets set the film's thinning and inner displacements and each slab's far face, which DFT holds as they are. r²SCAN+rVV10 in our DFT code (PAW, 480 eV, dipole correction) relaxed up to 6 Å on each side of the interface, and the same atoms of each slab alone, for up to three pairs of endings. The values are those of the pair with the highest work of separation less the cost of its two cuts, which is the potential's less what the bare slabs gain in DFT. Band edges are those of the unstrained bulk crystals in HSE06, plus any spin–orbit shift from r²SCAN in VASP, lined up by the atoms' potentials in each slab's middle, and followed to the interface along any field there.", "check_against_measurements": {"summary": "The barriers were compared with published measurements on 249 pairs, whatever face was measured and with a pair's two barriers related by its measured gap, and were 0.45 eV off for electrons and 0.53 for holes (root mean square), with the largest misses on wide gaps. Their differences between two substrates under one metal beat predicting none, though for electrons only narrowly without the gaps of over 5 eV, but those between two metals on one substrate didn't: they were 0.44 eV off against 0.38, though 70% of those measured at 0.2 eV or more had the right sign. The works were compared with those of 62 pairs, mostly from liquid drops on ceramics or glass and then raised by 28% (the median by which the solid metals' calculated surface energies exceed their liquids' measured surface tensions), and were 0.76 J/m² too high on average, most of all on nitrides, SiC and diamond, and their differences were worse than predicting none (1.04 against 0.54 J/m²). The dipole is unchecked. Where two metals' barriers were calculated to differ by 0.65 eV or more, the measured difference was typically a third of that, so a ranking of metals is the calculation's, and may not hold in real contacts. The 25 electron barriers that were calculated at 0.6 eV or less, with 1.5 eV or more for holes, were 0.5 eV too low on average. About a fifth of the library was added after this comparison: most of its magnets, ordered alloys and semimetals, every crystal of over 24 atoms, and those with Pr, Nd or a noble gas. Eleven electron barriers with those metals, seven of them Cr's, were then 0.77 eV off, or 0.43 without Cr on BN, which was 2.2 eV too low. Three more were stopped unfinished.", "properties": {"electron barrier": {"bar": "missed, with an error in a change of substrate of 0.63 eV, against a bar of 0.40 and 1.31 for predicting no change", "least_change_taken_as_resolved": "0.65 eV"}, "hole barrier": {"bar": "missed, with an error in a change of substrate of 0.80 eV, against a bar of 0.40 and 1.71 for predicting no change", "least_change_taken_as_resolved": "0.8 eV"}}, "failed": {"a barrier's change between two metals on one substrate": "an error of 0.44 eV, against a bar of 0.40 and 0.38 for predicting no change", "work of separation": "an error in a change of 1.04 J/m², against a bar of 0.45 and 0.54 for predicting no change"}}, "known_limit": "Against measurements of liquid metals on crystals with a gap, this method's works of separation did worse than predicting no change. They are those of ideal, clean faces, and can be many times the measured ones, above all on diamond, SiC and nitrides. Our DFT code often warns that a k-mesh, which is shifted off Γ, lacks the crystal's symmetry. For 107 bulk crystals with that warning, the HSE06 gaps were within 0.1 eV of VASP's. Its effect on the slabs is untested.", "warnings": ["Nothing tests how far the two crystals would react in time, or whether this interface could be grown. Other faces, endings or oxygen contents can give very different values."], "caution": "Some of these results are doubtful; see the notes after them.", "substrate": {"formula": "ZnTe", "space_group": "F-43m", "lattice_lengths_A": [6.085, 6.085, 6.085], "face": "(110)", "cells_in_the_ending": 1, "outer_planes_before_relaxing": "ZnTe, ZnTe at 2.2 Å", "on_the_relaxed_bare_face": "each element's outermost atom lies at a depth of 0.0 Å for Te and 0.7 Å for Zn", "hse06_gap_eV": 2.03, "r2scan_rvv10_gap_without_spin_orbit_coupling_eV": 1.83, "spin_orbit_coupling_included": true, "bare_ionisation_energy_eV": 5.37, "bare_electron_affinity_eV": 3.34}, "film": {"formula": "Nb5Ge3", "space_group": "I4/mcm", "lattice_lengths_A": [10.162, 10.162, 5.123], "face": "(110)", "cells_in_the_ending": 1, "outer_planes_before_relaxing": "Nb₂Ge, Nb₂ at 1.1 Å, Nb₂Ge₂ at 2.5 Å", "on_the_relaxed_bare_face": "each element's outermost atom lies at a depth of 0.0 Å for Ge and 0.1 Å for Nb", "note": "The lattice lengths are the unstrained crystal's, and the bare levels the strained film's.", "bare_work_function_eV": 4.01}, "fit": "3 cells of Nb₅Ge₃(110) on 4 of ZnTe(110), with [1-11] along [1-1-2], in 104.7 Å² and 168 atoms; the film is strained by −2.2% and −3.0% in the plane and +1.9% along its normal", "values": {"electron_barrier_eV": 0.97, "hole_barrier_eV": 1.07, "work_of_separation_J_per_m2": 1.83, "shortest_distance_across_A": 2.53, "interface_dipole_eV": -0.3}, "standard_errors": {}, "definitions": {"electron_barrier_eV": "The substrate's conduction edge less the Fermi level.", "hole_barrier_eV": "The Fermi level less the substrate's valence edge.", "work_of_separation_J_per_m2": "The energy to part the interface into two relaxed slabs, with the film still strained.", "shortest_distance_across_A": "The shortest distance between an atom of the substrate and one of the film.", "interface_dipole_eV": "How far joining raises the film's levels against the substrate's, from where a common vacuum level puts them."}, "search": ["the learned potential PET-MAD, with D3's dispersion, relaxed 30 placings of 3 pairs of endings, and has a work of separation of 1.95 J/m² for this one", "ZnTe ends, before relaxing and in one cell of its face, in ZnTe, ZnTe at 2.2 Å", "Nb₅Ge₃ ends, before relaxing and in one cell of its face, in Nb₂Ge, Nb₂ at 1.1 Å, Nb₂Ge₂ at 2.5 Å"], "other_endings": ["in the same DFT with Nb₅Ge₃ ending in Ge, Nb₂Ge at 1.1 Å, Nb₂ at 2.1 Å (the cut goes through a plane of Ge₂, and leaves it partly filled, with Ge), which ranks 0.73 J/m² behind: electron barrier 0.75 eV, hole barrier 1.29 eV, dipole +0.60 eV and work of separation 1.04 J/m², with a bare work function of 4.68 eV for Nb₅Ge₃ and Ge–Zn nearest across (its joined cell's furthest atom, of Te, moved 1.44 Å; less sure, for a rearranged joined cell and the start of a reaction or of mixing)", "in the same DFT with Nb₅Ge₃ ending in Ge₂, Nb₂Ge at 1.1 Å, Nb₂ at 2.1 Å, which ranks 1.18 J/m² behind: electron barrier 1.23 eV, hole barrier 0.80 eV, dipole +0.23 eV and work of separation 0.65 J/m², with a bare work function of 4.80 eV for Nb₅Ge₃ and Ge–Zn nearest across (its joined cell's furthest atom, of Zn, moved 0.88 Å)"], "bonding": "shortest distance across 2.53 Å (Ge–Zn, the film's atom first); contacts within 1.17 times their covalent radii and 0.7 Å of both atoms' shortest: Ge–Zn 1.9 per nm² at 2.53–2.63 Å, Nb–Zn 11.5 per nm² at 2.68–3.00 Å, Nb–Te 11.5 per nm² at 2.79–3.02 Å, Ge–Te 1.0 per nm² at 3.02 Å", "structure": {"cell_A": [[4.303, 6.085, 0.0], [-12.909, 6.085, 0.0], [0.0, 0.0, 46.08]], "symbols": "Zn Te Zn Te Zn Te Zn Te Zn Te Zn Te Zn Te Zn Te Zn Te Zn Te Zn Te Zn Te Zn Te Zn Te Zn Te Zn Te Zn Te Zn Te Zn Te Zn Te Zn Te Zn Te Zn Te Zn Te Zn Te Zn Te Zn Te Zn Te Zn Te Zn Te Zn Te Zn Te Zn Te Zn Te Zn Te Zn Te Ge Ge Nb Nb Ge Nb Nb Nb Nb Ge Ge Nb Nb Ge Nb Nb Ge Ge Nb Nb Ge Nb Nb Nb Nb Ge Ge Nb Nb Ge Nb Nb Ge Ge Nb Nb Ge Nb Nb Nb Nb Ge Ge Nb Nb Ge Nb Nb Ge Ge Nb Nb Ge Nb Nb Nb Nb Ge Ge Nb Nb Ge Nb Nb Ge Ge Nb Nb Ge Nb Nb Nb Nb Ge Ge Nb Nb Ge Nb Nb Ge Ge Nb Nb Ge Nb Nb Nb Nb Ge Ge Nb Nb Ge Nb Nb", "substrate_atoms": 72, "positions_from_the_learned_potential_A": [[-8.61, 5.62, 7.36], [-6.46, 10.49, 6.64], [-6.46, 9.14, 8.9], [-8.61, 7.61, 9.0], [-8.61, 12.16, 11.15], [-6.45, 10.63, 11.1], [-6.45, 9.13, 13.27], [-8.61, 7.61, 13.27], [-8.61, 6.09, 15.42], [-6.45, 10.65, 15.42], [-6.45, 9.13, 17.57], [-8.61, 7.61, 17.57], [-8.6, 6.09, 19.74], [-6.48, 10.73, 19.59], [-6.49, 8.98, 21.44], [-8.62, 7.55, 21.97], [-8.29, 6.91, 24.63], [-6.24, 10.44, 23.58], [-4.31, 5.62, 7.36], [-6.46, 4.4, 6.64], [-6.46, 3.06, 8.9], [-4.31, 7.61, 9.0], [-8.61, 6.07, 11.15], [-6.45, 4.55, 11.1], [-2.15, 9.13, 13.27], [-4.3, 7.61, 13.27], [-4.3, 6.09, 15.42], [-6.45, 4.56, 15.42], [-2.15, 9.13, 17.57], [-4.3, 7.61, 17.57], [-4.32, 6.02, 19.68], [-6.48, 4.5, 19.82], [-2.15, 8.99, 21.92], [-4.38, 7.53, 21.87], [-5.63, 6.95, 24.16], [-6.45, 4.22, 24.37], [-8.61, 11.7, 7.36], [2.15, 4.4, 6.64], [2.15, 3.06, 8.9], [-0.0, 1.53, 9.0], [0.0, 6.07, 11.15], [2.15, 4.55, 11.1], [2.15, 3.04, 13.27], [0.0, 1.52, 13.27], [0.0, 0.0, 15.42], [2.15, 4.56, 15.42], [2.15, 3.04, 17.57], [-0.0, 1.52, 17.57], [-0.01, 0.05, 19.68], [2.17, 4.61, 19.77], [-10.66, 9.2, 21.9], [0.03, 1.67, 21.76], [-12.26, 6.42, 23.87], [2.31, 4.44, 24.46], [-0.01, 5.62, 7.36], [-2.15, 4.4, 6.64], [-2.15, 3.06, 8.9], [-0.0, 7.61, 9.0], [-4.3, 6.07, 11.15], [-2.15, 4.55, 11.1], [-2.15, 3.04, 13.27], [-0.0, 7.61, 13.27], [0.0, 6.09, 15.42], [-2.15, 4.56, 15.42], [-2.15, 3.04, 17.57], [-0.0, 7.61, 17.57], [0.02, 6.13, 19.77], [-2.13, 4.6, 19.66], [-2.19, 3.11, 21.81], [0.08, 7.57, 22.04], [0.66, 6.93, 24.63], [-2.49, 5.01, 23.59], [-5.01, 2.5, 39.44], [0.73, 6.56, 39.44], [-0.25, 4.34, 38.31], [-2.6, 2.68, 38.31], [-2.86, 5.54, 38.25], [-4.9, 4.1, 37.23], [-0.83, 6.98, 37.23], [-2.15, 4.54, 35.79], [-0.7, 2.49, 35.79], [0.48, 4.86, 35.77], [-3.33, 2.16, 35.77], [-0.81, 6.99, 34.29], [-4.91, 4.09, 34.28], [-2.86, 5.54, 33.37], [-2.58, 2.7, 33.21], [-0.28, 4.32, 33.21], [0.72, 6.56, 32.12], [-5.01, 2.5, 32.12], [-1.72, 6.35, 31.05], [-4.02, 4.73, 31.04], [-1.44, 3.53, 30.9], [-3.48, 2.07, 29.96], [0.61, 4.96, 29.95], [-0.72, 2.5, 28.53], [-2.14, 4.5, 28.46], [-0.97, 6.87, 28.48], [-4.79, 4.2, 28.46], [0.62, 5.04, 26.86], [-3.49, 2.07, 27.05], [-1.39, 3.42, 26.04], [-4.02, 4.63, 25.92], [-1.76, 6.26, 25.98], [-7.88, 6.56, 39.44], [-6.45, 4.53, 39.44], [-3.12, 8.4, 38.31], [-5.47, 6.74, 38.31], [-5.73, 9.6, 38.25], [-7.77, 8.16, 37.23], [-8.0, 4.95, 37.23], [-5.02, 8.6, 35.79], [-3.57, 6.54, 35.79], [-2.39, 8.91, 35.77], [-6.2, 6.22, 35.77], [-7.98, 4.96, 34.29], [-7.78, 8.15, 34.28], [-5.73, 9.6, 33.37], [-5.45, 6.75, 33.21], [-3.15, 8.38, 33.21], [-6.45, 4.53, 32.12], [-7.88, 6.56, 32.12], [-8.87, 4.32, 31.04], [-6.87, 8.78, 31.06], [-4.29, 7.57, 30.87], [-6.34, 6.13, 29.93], [-2.24, 9.01, 29.94], [-3.6, 6.54, 28.46], [-4.99, 8.58, 28.45], [-8.07, 4.85, 28.44], [-7.6, 8.26, 28.49], [-2.16, 8.99, 26.92], [-6.45, 6.14, 26.76], [-4.22, 7.6, 26.04], [-6.84, 8.91, 25.96], [-8.88, 4.37, 25.95], [2.16, 4.53, 39.44], [-9.31, 8.59, 39.44], [-10.29, 6.37, 38.31], [-8.34, 10.79, 38.31], [0.01, 1.48, 38.25], [2.27, 6.13, 37.23], [2.04, 2.92, 37.23], [-12.19, 6.57, 35.79], [-6.44, 10.6, 35.79], [-9.56, 6.89, 35.77], [-9.07, 10.28, 35.77], [2.06, 2.93, 34.29], [2.26, 6.12, 34.28], [0.01, 1.48, 33.37], [-8.31, 10.81, 33.21], [-10.32, 6.35, 33.21], [-9.32, 8.58, 32.12], [2.16, 4.53, 32.12], [1.15, 2.3, 31.07], [-1.15, 0.67, 31.06], [-11.46, 5.53, 30.92], [-9.2, 10.17, 29.96], [-9.42, 6.99, 29.97], [-6.43, 10.63, 28.53], [-12.19, 6.56, 28.55], [1.89, 2.87, 28.5], [2.39, 6.19, 28.48], [-9.43, 7.01, 27.11], [-9.19, 10.11, 26.99], [-11.48, 5.6, 26.18], [-1.12, 0.68, 26.02], [1.15, 2.28, 26.01]], "relaxed_positions_A": [[-8.61, 5.62, 7.36], [-6.46, 10.49, 6.64], [-6.46, 9.14, 8.9], [-8.61, 7.61, 9.0], [-8.61, 12.16, 11.15], [-6.45, 10.63, 11.1], [-6.45, 9.13, 13.27], [-8.61, 7.61, 13.27], [-8.61, 6.09, 15.42], [-6.45, 10.65, 15.42], [-6.45, 9.13, 17.57], [-8.61, 7.61, 17.57], [-8.6, 6.09, 19.76], [-6.48, 10.73, 19.59], [-6.48, 8.98, 21.46], [-8.62, 7.55, 21.97], [-8.42, 6.96, 24.67], [-6.28, 10.45, 23.59], [-4.31, 5.62, 7.36], [-6.46, 4.4, 6.64], [-6.46, 3.06, 8.9], [-4.31, 7.61, 9.0], [-8.61, 6.07, 11.15], [-6.45, 4.55, 11.1], [-2.15, 9.13, 13.27], [-4.3, 7.61, 13.27], [-4.3, 6.09, 15.42], [-6.45, 4.56, 15.42], [-2.15, 9.13, 17.57], [-4.3, 7.61, 17.57], [-4.33, 6.02, 19.69], [-6.49, 4.5, 19.81], [-2.14, 8.98, 21.94], [-4.38, 7.51, 21.87], [-5.75, 7.04, 24.13], [-6.47, 4.26, 24.36], [-8.61, 11.7, 7.36], [2.15, 4.4, 6.64], [2.15, 3.06, 8.9], [-0.0, 1.53, 9.0], [0.0, 6.07, 11.15], [2.15, 4.55, 11.1], [2.15, 3.04, 13.27], [0.0, 1.52, 13.27], [0.0, 0.0, 15.42], [2.15, 4.56, 15.42], [2.15, 3.04, 17.57], [0.0, 1.52, 17.57], [-0.02, 0.05, 19.7], [2.17, 4.61, 19.75], [-10.66, 9.2, 21.91], [0.03, 1.7, 21.72], [-12.33, 6.45, 23.87], [2.3, 4.45, 24.46], [-0.01, 5.62, 7.36], [-2.15, 4.4, 6.64], [-2.15, 3.06, 8.9], [-0.0, 7.61, 9.0], [-4.3, 6.07, 11.15], [-2.15, 4.55, 11.1], [-2.15, 3.04, 13.27], [0.0, 7.61, 13.27], [0.0, 6.09, 15.42], [-2.15, 4.56, 15.42], [-2.15, 3.04, 17.57], [0.0, 7.61, 17.57], [0.01, 6.15, 19.8], [-2.13, 4.6, 19.67], [-2.19, 3.12, 21.83], [0.09, 7.57, 22.06], [0.62, 6.88, 24.66], [-2.47, 5.03, 23.61], [-4.99, 2.48, 39.47], [0.74, 6.53, 39.48], [-0.23, 4.32, 38.34], [-2.58, 2.66, 38.34], [-2.84, 5.52, 38.28], [-4.88, 4.08, 37.26], [-0.81, 6.96, 37.26], [-2.14, 4.51, 35.82], [-0.68, 2.46, 35.82], [0.49, 4.83, 35.81], [-3.32, 2.14, 35.81], [-0.79, 6.97, 34.32], [-4.9, 4.07, 34.32], [-2.84, 5.52, 33.4], [-2.56, 2.67, 33.24], [-0.26, 4.3, 33.24], [0.74, 6.53, 32.15], [-5.0, 2.47, 32.15], [-1.69, 6.33, 31.06], [-4.02, 4.72, 31.04], [-1.44, 3.5, 30.92], [-3.46, 2.03, 29.98], [0.63, 4.93, 29.98], [-0.71, 2.48, 28.54], [-2.13, 4.47, 28.45], [-0.95, 6.85, 28.5], [-4.79, 4.17, 28.46], [0.63, 5.01, 26.86], [-3.48, 2.07, 27.07], [-1.34, 3.37, 25.99], [-4.05, 4.63, 25.92], [-1.74, 6.24, 26.01], [-7.86, 6.53, 39.47], [-6.43, 4.5, 39.48], [-3.1, 8.38, 38.34], [-5.45, 6.71, 38.34], [-5.71, 9.57, 38.28], [-7.75, 8.13, 37.26], [-7.98, 4.93, 37.26], [-5.0, 8.57, 35.82], [-3.55, 6.52, 35.82], [-2.37, 8.89, 35.81], [-6.18, 6.2, 35.81], [-7.97, 4.94, 34.32], [-7.76, 8.12, 34.32], [-5.71, 9.57, 33.4], [-5.43, 6.73, 33.24], [-3.13, 8.36, 33.24], [-6.43, 4.5, 32.15], [-7.87, 6.53, 32.15], [-8.84, 4.29, 31.05], [-6.86, 8.75, 31.08], [-4.28, 7.55, 30.9], [-6.33, 6.1, 29.95], [-2.23, 8.99, 29.95], [-3.58, 6.52, 28.47], [-4.97, 8.56, 28.45], [-8.05, 4.84, 28.45], [-7.59, 8.23, 28.5], [-2.15, 8.98, 26.89], [-6.41, 6.11, 26.74], [-4.21, 7.57, 26.05], [-6.83, 8.92, 25.97], [-8.88, 4.37, 25.95], [2.18, 4.5, 39.47], [-9.3, 8.56, 39.48], [-10.27, 6.35, 38.34], [-8.32, 10.77, 38.34], [0.02, 1.46, 38.28], [2.29, 6.1, 37.26], [2.06, 2.9, 37.26], [-12.18, 6.54, 35.82], [-6.42, 10.57, 35.82], [-9.55, 6.86, 35.81], [-9.05, 10.25, 35.81], [2.07, 2.91, 34.32], [2.28, 6.1, 34.32], [0.02, 1.46, 33.4], [-8.3, 10.79, 33.24], [-10.3, 6.33, 33.24], [-9.3, 8.56, 32.15], [2.17, 4.5, 32.15], [1.18, 2.28, 31.08], [-1.14, 0.65, 31.06], [-11.44, 5.51, 30.96], [-9.18, 10.15, 29.99], [-9.4, 6.97, 30.01], [-6.41, 10.6, 28.56], [-12.18, 6.52, 28.59], [1.91, 2.84, 28.51], [2.39, 6.16, 28.49], [-9.45, 6.96, 27.15], [-9.18, 10.06, 26.97], [-11.5, 5.57, 26.2], [-1.11, 0.66, 26.05], [1.2, 2.22, 26.03]], "largest_force_eV_per_A": 0.03}, "notes_on_the_results": {"warnings": ["The joined cell has rearranged, moving an atom of Zn in ZnTe by 1.7 Å, and another search could end elsewhere.", "The crystals have begun to react or mix, and the values include that. These atoms have lost at least half of their shortest bonds to their own crystal, and are bonded to the other: 1 Te of ZnTe (from Zn to Nb)."]}, "run_times": ["structure search with the learned potential PET-MAD and D3 (168 atoms): 278 s on 16 vCPUs (AMD EPYC).", "r²SCAN+rVV10 potentials and edges of a bulk crystal in our DFT code (2 atoms): 4 s on 16 vCPUs (AMD EPYC).", "HSE06 band edges of a bulk crystal in our DFT code (2 atoms): 26 s on 16 vCPUs (Intel Xeon).", "r²SCAN+rVV10 relaxation of a slab in our DFT code, 7 runs (72 to 168 atoms): 72 to 1,438 s each on 16 vCPUs (AMD EPYC, Intel Xeon).", "r²SCAN+rVV10 single point of a slab in our DFT code, 7 runs (72 to 168 atoms): 39 to 404 s each on 16 vCPUs (AMD EPYC, Intel Xeon)."]}